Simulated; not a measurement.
{"series": "Ordered monolayers: R = 1H,1H,2H,2H-perfluorohexyl; bare Al(111); 2.90 molecules per nm²", "what_changes": "the head", "about": "These values are gathered from the members' own records, and the series may have further members that aren't given here. A pair of members is compared in the methods that have both. The methods disagree on it if two put it in opposite orders, each by more than any stated margin, and it's otherwise too close to tell if one is within that margin. Signs are counted likewise. A percentage is null where the mean size is within the margin. Agreement between methods doesn't show that they're right.", "quantities": [{"quantity": "the energy of the equation, per molecule, in eV", "methods_and_checks": ["Plane-wave PAW DFT in VASP 6.6.1, at 0 K with no vibrations. rev-vdW-DF2 relaxed the structures, and r²SCAN+rVV10, optB88-vdW and BEEF-vdW are single points on those. This slab is thin: in single points with six more planes, three layers bound 0.05 to 0.14 eV (3 to 4%) more weakly, and their changes of work function were up to 0.1 eV (8%) more negative. These calculations missed our marks against measured monolayers, as their changes of work function are off by 69 to 87%, mostly too negative, and their energies are unchecked. A second, harder search of 55 random layers found a packing over 0.1 eV lower for 3 of them, by up to 0.3 eV (16%). It moved their changes of work function, which depend strongly on the packing, by about 0.14 eV (12%) on average, and by up to 1.6 eV."], "members": [{"member": "R–COOH → RCOO* + ½ H₂", "rev-vdW-DF2": -2.19, "r²SCAN+rVV10": -2.26, "optB88-vdW": -2.59, "BEEF-vdW": -2.09}, {"member": "R–PO(OH)₂ → RPO₃H* + ½ H₂", "rev-vdW-DF2": -2.81, "r²SCAN+rVV10": -2.86, "optB88-vdW": -3.25, "BEEF-vdW": -2.64}, {"member": "R–SH → RS* + ½ H₂", "rev-vdW-DF2": -1.59, "r²SCAN+rVV10": -1.59, "optB88-vdW": -1.9, "BEEF-vdW": -1.45}], "agreement": {"margin": 0.1, "all methods": {"on_each_member's_sign": {"agree": 3, "disagree": 0}, "on_each_pair's_order": {"agree": 3, "disagree": 0}}, "r²SCAN+rVV10 against rev-vdW-DF2": {"on_each_member's_sign": {"agree": 3, "disagree": 0}, "on_each_pair's_order": {"agree": 3, "disagree": 0}, "mean_difference": -0.04, "mean_absolute_difference_as_percent_of_the_mean_size": 1.8, "mean_absolute_difference_in_changes_between_members_as_percent_of_their_mean_size": 5.7}, "optB88-vdW against rev-vdW-DF2": {"on_each_member's_sign": {"agree": 3, "disagree": 0}, "on_each_pair's_order": {"agree": 3, "disagree": 0}, "mean_difference": -0.383, "mean_absolute_difference_as_percent_of_the_mean_size": 17.5, "mean_absolute_difference_in_changes_between_members_as_percent_of_their_mean_size": 10.7}, "BEEF-vdW against rev-vdW-DF2": {"on_each_member's_sign": {"agree": 3, "disagree": 0}, "on_each_pair's_order": {"agree": 3, "disagree": 0}, "mean_difference": 0.137, "mean_absolute_difference_as_percent_of_the_mean_size": 6.2, "mean_absolute_difference_in_changes_between_members_as_percent_of_their_mean_size": 5.7}}}, {"quantity": "the change of work function, in eV", "methods_and_checks": ["Plane-wave PAW DFT in VASP 6.6.1, at 0 K with no vibrations. rev-vdW-DF2 relaxed the structures, and r²SCAN+rVV10, optB88-vdW and BEEF-vdW are single points on those. This slab is thin: in single points with six more planes, three layers bound 0.05 to 0.14 eV (3 to 4%) more weakly, and their changes of work function were up to 0.1 eV (8%) more negative. These calculations missed our marks against measured monolayers, as their changes of work function are off by 69 to 87%, mostly too negative, and their energies are unchecked. A second, harder search of 55 random layers found a packing over 0.1 eV lower for 3 of them, by up to 0.3 eV (16%). It moved their changes of work function, which depend strongly on the packing, by about 0.14 eV (12%) on average, and by up to 1.6 eV."], "members": [{"member": "R–COOH → RCOO* + ½ H₂", "rev-vdW-DF2": -0.53, "r²SCAN+rVV10": -0.65, "optB88-vdW": -0.5, "BEEF-vdW": -0.46}, {"member": "R–PO(OH)₂ → RPO₃H* + ½ H₂", "rev-vdW-DF2": -0.39, "r²SCAN+rVV10": -0.47, "optB88-vdW": -0.36, "BEEF-vdW": -0.32}, {"member": "R–SH → RS* + ½ H₂", "rev-vdW-DF2": 0.2, "r²SCAN+rVV10": 0.15, "optB88-vdW": 0.25, "BEEF-vdW": 0.27}], "agreement": {"margin": 0.3, "all methods": {"on_each_member's_sign": {"agree": 2, "disagree": 0, "too_close_to_tell": 1}, "on_each_pair's_order": {"agree": 2, "disagree": 0, "too_close_to_tell": 1}}, "r²SCAN+rVV10 against rev-vdW-DF2": {"on_each_member's_sign": {"agree": 2, "disagree": 0, "too_close_to_tell": 1}, "on_each_pair's_order": {"agree": 2, "disagree": 0, "too_close_to_tell": 1}, "mean_difference": -0.0833, "mean_absolute_difference_as_percent_of_the_mean_size": 22.3, "mean_absolute_difference_in_changes_between_members_as_percent_of_their_mean_size": 9.6}, "optB88-vdW against rev-vdW-DF2": {"on_each_member's_sign": {"agree": 2, "disagree": 0, "too_close_to_tell": 1}, "on_each_pair's_order": {"agree": 2, "disagree": 0, "too_close_to_tell": 1}, "mean_difference": 0.0367, "mean_absolute_difference_as_percent_of_the_mean_size": 9.8, "mean_absolute_difference_in_changes_between_members_as_percent_of_their_mean_size": 2.7}, "BEEF-vdW against rev-vdW-DF2": {"on_each_member's_sign": {"agree": 2, "disagree": 0, "too_close_to_tell": 1}, "on_each_pair's_order": {"agree": 2, "disagree": 0, "too_close_to_tell": 1}, "mean_difference": 0.07, "mean_absolute_difference_as_percent_of_the_mean_size": 18.8, "mean_absolute_difference_in_changes_between_members_as_percent_of_their_mean_size": 0.0}}}]}